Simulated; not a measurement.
{"material": "Fm-3m PbSe(110) on Pnma La₂TiO₅(001)", "family": "junctions of semiconductors and insulators", "design": {"substrate": "La2TiO5", "film": "PbSe", "fit": 1}, "method": "One abrupt interface between two stoichiometric slabs in vacuum, at 0 K, with the film strained to the substrate. Indices are on the axes of each space group's standard setting. Each crystal was relaxed beforehand in r²SCAN+rVV10 in VASP. The learned potential PET-MAD ranked its faces and endings, and with D3 chose the arrangement, and but for magnetic metals and some other magnets set the film's thinning and inner displacements and each slab's far face, which DFT holds as they are. r²SCAN+rVV10 in our DFT code (PAW, 480 eV, dipole correction) relaxed up to 6 Å on each side of the interface, and the same atoms of each slab alone, for up to three pairs of endings. The values are those of the pair with the highest work of separation less the cost of its two cuts, which is the potential's less what the bare slabs gain in DFT. Band edges are those of the unstrained bulk crystals in HSE06, plus any spin–orbit shift, lined up by the atoms' potentials in each slab's middle, and followed to the interface along any field there. The spin–orbit shifts of PbSe are HSE06's own, on that build. They're how far the whole zone's edges move, against the mean potential, when the coupling is turned on. The spin–orbit shifts of La₂TiO₅ are from r²SCAN in VASP.", "check_against_measurements": {"summary": "The valence offsets were compared with published measurements on 103 pairs, whatever face was measured, and the conduction offsets on 40, many of them derived from measured gaps. They were 0.91 and 0.93 eV off (root mean square). Half of the valence offsets were within 0.38 eV, but 19 missed by over 1 eV, and the worst by 3.9 eV. Sorted afterwards, those with a face that is said to be made neutral by a partly filled plane, or with a warning of a field, did no better than predicting no change, and those with a gap of over 6 eV were about 1.2 eV off. The work and the dipole are unchecked. About a fifth of the library was added after this comparison: most of its magnets, ordered alloys and semimetals, every crystal of over 24 atoms, and those with Pr, Nd or a noble gas.", "properties": {"valence offset": {"bar": "missed, with a mean error in a change of 0.92 eV, against a bar of 0.35 and 1.76 for predicting no change", "least_change_taken_as_resolved": "0.95 eV"}, "conduction offset": {"bar": "missed, with a mean error in a change of 0.70 eV, against a bar of 0.35 and 1.42 for predicting no change", "least_change_taken_as_resolved": "0.95 eV"}}}, "known_limit": "Our DFT code often warns that a k-mesh, which is shifted off Γ, lacks the crystal's symmetry. For 107 bulk crystals with that warning, the HSE06 gaps were within 0.1 eV of VASP's. Its effect on the slabs is untested.", "warnings": ["Only those faces of La₂TiO₅ that have small cells were tried, so it may have one of lower energy.", "Nothing tests how far the two crystals would react in time, or whether this interface could be grown. Other faces, endings or oxygen contents can give very different values."], "caution": "Some of these results are doubtful; see the notes after them.", "substrate": {"formula": "La2TiO5", "space_group": "Pnma", "lattice_lengths_A": [10.996, 3.919, 11.378], "face": "(001)", "cells_in_the_ending": 1, "outer_planes_before_relaxing": "O, La at 0.3 Å, TiO₂ at 1.0 Å, O at 1.5 Å", "on_the_relaxed_bare_face": "each element's outermost atom lies at a depth of 0.0 Å for O, 0.4 Å for La and 0.9 Å for Ti", "hse06_gap_eV": 5.09, "r2scan_rvv10_gap_without_spin_orbit_coupling_eV": 3.82, "spin_orbit_coupling_included": true, "bare_ionisation_energy_eV": 6.31, "bare_electron_affinity_eV": 1.21}, "film": {"formula": "PbSe", "space_group": "Fm-3m", "lattice_lengths_A": [6.145, 6.145, 6.145], "face": "(110)", "cells_in_the_ending": 1, "outer_planes_before_relaxing": "PbSe, PbSe at 2.2 Å", "on_the_relaxed_bare_face": "each element's outermost atom lies at a depth of 0.0 Å for Se and 0.0 Å for Pb", "note": "The lattice lengths are the unstrained crystal's, and the bare levels the strained film's.", "hse06_gap_eV": 0.15, "r2scan_rvv10_gap_without_spin_orbit_coupling_eV": 0.57, "spin_orbit_coupling_included": true, "bare_ionisation_energy_eV": 4.69, "bare_electron_affinity_eV": 4.54}, "fit": "3 cells of PbSe(110) on 2 of La₂TiO₅(001), with [1-1-2] along [010], in 86.2 Å² and 194 atoms; the film is strained by +4.2% and +3.3% in the plane and −3.1% along its normal", "values": {"valence_offset_eV": 2.57, "conduction_offset_eV": -2.37, "work_of_separation_J_per_m2": 0.72, "shortest_distance_across_A": 2.23, "interface_dipole_eV": 0.96, "alignment": "straddling (type I), with the lower conduction edge in PbSe and the higher valence edge in PbSe"}, "standard_errors": {}, "definitions": {"valence_offset_eV": "The film's valence edge less the substrate's.", "conduction_offset_eV": "The film's conduction edge less the substrate's.", "work_of_separation_J_per_m2": "The energy to part the interface into two relaxed slabs, with the film still strained.", "shortest_distance_across_A": "The shortest distance between an atom of the substrate and one of the film.", "interface_dipole_eV": "How far joining raises the film's levels against the substrate's, from where a common vacuum level puts them."}, "search": ["the learned potential PET-MAD, with D3's dispersion, relaxed 30 placings of 3 pairs of endings, and has a work of separation of 0.76 J/m² for this one", "La₂TiO₅ ends, before relaxing and in one cell of its face, in O, La at 0.3 Å, TiO₂ at 1.0 Å, O at 1.5 Å", "PbSe ends, before relaxing and in one cell of its face, in PbSe, PbSe at 2.2 Å"], "other_endings": ["in the same DFT with La₂TiO₅ ending in O, La at 0.5 Å, O at 0.8 Å, TiO at 2.6 Å (the cut goes through a plane of TiO₂, and leaves it partly filled, with O), which ranks 0.20 J/m² behind: valence offset +2.56 eV, conduction offset −2.38 eV, dipole +1.60 eV and work of separation 0.62 J/m², with a bare ionisation energy of 5.66 eV for La₂TiO₅ and Pb–O nearest across (its joined cell's furthest atom, of O, moved 2.12 Å; less sure, for a rearranged joined cell)", "in the same DFT with La₂TiO₅ ending in La, O at 0.3 Å, TiO₂ at 2.0 Å, O at 2.6 Å, which ranks 0.38 J/m² behind: valence offset +0.83 eV, conduction offset −4.10 eV, dipole +1.08 eV and work of separation 0.38 J/m², with a bare ionisation energy of 4.45 eV for La₂TiO₅ and Pb–O nearest across (its joined cell's furthest atom, of Se, moved 0.85 Å)"], "bonding": "shortest distance across 2.23 Å (Pb–O, the film's atom first); contacts within 1.17 times their covalent radii and 0.7 Å of both atoms' shortest: Pb–O 2.3 per nm² at 2.23–2.30 Å, Se–Ti 1.2 per nm² at 2.63 Å, Se–La 2.3 per nm² at 3.12–3.22 Å", "structure": {"cell_A": [[7.839, 0.0, 0.0], [0.0, 10.996, 0.0], [0.0, 0.0, 60.48]], "symbols": "O La O O Ti O La O O La O Ti O O La O O La O O Ti O La O O La O Ti O O La O O La O O Ti O La O O La O Ti O O La O O La O O Ti O La O O La O Ti O O La O O La O O Ti O La O O La O Ti O O La O O La O O Ti O La O O La O Ti O O La O O La O O Ti O La O O La O Ti O O La O O La O O Ti O La O O La O Ti O O La O Pb Se Pb Se Pb Se Pb Se Pb Se Pb Se Pb Se Pb Se Pb Se Pb Se Pb Se Pb Se Pb Se Pb Se Pb Se Pb Se Pb Se Pb Se Pb Se Pb Se Pb Se Pb Se Pb Se Pb Se Pb Se Pb Se Pb Se Pb Se Pb Se Pb Se Pb Se Pb Se Pb Se", "substrate_atoms": 128, "positions_from_the_learned_potential_A": [[2.94, 2.51, 7.85], [0.98, 3.83, 8.08], [2.94, 5.24, 8.71], [2.95, 8.78, 8.42], [0.97, 8.96, 8.85], [0.98, 10.55, 9.55], [2.94, 1.13, 9.76], [0.98, 2.5, 9.98], [0.98, 7.91, 10.28], [2.94, 6.41, 10.58], [0.98, 5.17, 11.37], [0.99, 3.42, 11.65], [2.94, 2.94, 11.67], [2.94, 10.93, 11.92], [0.98, 9.54, 12.34], [2.94, 8.01, 12.66], [0.98, 3.0, 13.44], [2.94, 1.49, 13.75], [0.98, 0.09, 14.21], [0.98, 8.11, 14.47], [2.94, 7.63, 14.51], [2.94, 5.91, 14.98], [0.98, 4.45, 15.49], [2.94, 3.09, 15.65], [2.94, 8.59, 16.14], [0.98, 9.94, 16.3], [2.94, 0.41, 16.81], [2.94, 2.13, 17.28], [0.98, 2.61, 17.32], [0.98, 5.59, 17.58], [2.94, 6.99, 18.04], [0.98, 8.5, 18.35], [2.94, 2.49, 19.13], [0.98, 4.0, 19.44], [2.94, 5.41, 19.9], [2.94, 8.38, 20.16], [0.98, 8.87, 20.19], [0.98, 10.59, 20.67], [2.94, 1.05, 21.18], [0.98, 2.41, 21.34], [0.98, 7.91, 21.82], [2.94, 6.55, 21.99], [0.98, 5.09, 22.49], [0.98, 3.37, 22.97], [2.94, 2.88, 23.01], [2.94, 10.9, 23.26], [0.98, 9.5, 23.73], [2.94, 7.99, 24.04], [0.97, 2.99, 24.8], [2.93, 1.43, 25.14], [0.94, 0.01, 25.59], [0.99, 7.26, 25.71], [2.89, 7.48, 25.82], [3.22, 5.74, 26.05], [1.01, 4.84, 26.52], [2.7, 3.09, 27.11], [2.83, 8.53, 27.4], [0.96, 10.16, 27.95], [3.06, 0.46, 27.61], [2.89, 1.98, 28.49], [1.06, 1.76, 29.1], [1.26, 5.77, 28.57], [2.82, 7.26, 29.5], [0.81, 8.49, 29.41], [6.86, 2.51, 7.85], [4.9, 3.83, 8.08], [6.86, 5.24, 8.71], [6.87, 8.78, 8.42], [4.89, 8.96, 8.85], [4.9, 10.55, 9.55], [6.86, 1.13, 9.76], [4.9, 2.5, 9.98], [4.9, 7.91, 10.28], [6.86, 6.41, 10.58], [4.9, 5.17, 11.37], [4.91, 3.42, 11.65], [6.86, 2.94, 11.67], [6.86, 10.93, 11.92], [4.9, 9.54, 12.34], [6.86, 8.01, 12.66], [4.9, 3.0, 13.44], [6.86, 1.49, 13.75], [4.9, 0.09, 14.21], [4.9, 8.11, 14.47], [6.86, 7.63, 14.51], [6.86, 5.91, 14.98], [4.9, 4.45, 15.49], [6.86, 3.09, 15.65], [6.86, 8.59, 16.14], [4.9, 9.94, 16.3], [6.86, 0.41, 16.81], [6.86, 2.13, 17.28], [4.9, 2.61, 17.32], [4.9, 5.59, 17.58], [6.86, 6.99, 18.04], [4.9, 8.5, 18.35], [6.86, 2.49, 19.13], [4.9, 4.0, 19.44], [6.86, 5.41, 19.9], [6.86, 8.38, 20.16], [4.9, 8.87, 20.19], [4.9, 10.59, 20.67], [6.86, 1.05, 21.18], [4.9, 2.41, 21.34], [4.9, 7.91, 21.82], [6.86, 6.55, 21.99], [4.9, 5.09, 22.49], [4.9, 3.37, 22.97], [6.86, 2.88, 23.01], [6.86, 10.9, 23.26], [4.9, 9.5, 23.73], [6.86, 7.99, 24.04], [4.91, 2.99, 24.85], [6.86, 1.47, 25.13], [4.96, 0.08, 25.52], [4.9, 8.09, 25.82], [6.77, 7.55, 25.84], [6.63, 5.92, 26.68], [4.84, 4.34, 27.06], [7.01, 3.07, 27.31], [7.03, 8.73, 27.18], [4.9, 9.82, 27.6], [6.66, 0.45, 28.32], [7.06, 2.1, 28.8], [4.59, 2.54, 28.95], [4.68, 5.54, 29.08], [7.04, 6.84, 29.12], [5.14, 8.32, 29.46], [0.68, 1.55, 52.59], [3.65, 10.48, 52.63], [4.82, 1.41, 50.75], [2.2, 3.23, 50.74], [0.8, 1.47, 48.39], [3.7, 10.45, 48.39], [4.86, 1.38, 46.35], [2.25, 3.21, 46.35], [0.94, 1.38, 44.25], [3.56, 10.54, 44.25], [4.86, 1.38, 42.14], [2.25, 3.21, 42.14], [0.94, 1.38, 40.04], [3.56, 10.54, 40.04], [4.86, 1.38, 37.93], [2.25, 3.21, 37.93], [0.87, 1.48, 35.82], [3.75, 10.57, 35.73], [4.91, 1.33, 33.77], [2.17, 3.18, 33.73], [1.06, 1.28, 31.88], [3.31, 10.62, 31.18], [3.3, 5.22, 52.59], [6.26, 3.15, 52.63], [7.44, 5.07, 50.75], [4.82, 6.9, 50.74], [3.41, 5.14, 48.39], [6.31, 3.11, 48.39], [7.48, 5.04, 46.35], [4.86, 6.87, 46.35], [3.56, 5.04, 44.25], [6.17, 3.21, 44.25], [7.48, 5.04, 42.14], [4.86, 6.87, 42.14], [3.56, 5.04, 40.04], [6.17, 3.21, 40.04], [7.48, 5.04, 37.93], [4.86, 6.87, 37.93], [3.49, 5.08, 35.76], [6.15, 3.06, 35.86], [7.62, 5.05, 33.66], [4.58, 6.82, 32.95], [4.26, 4.19, 30.79], [6.89, 3.47, 31.04], [5.91, 8.88, 52.59], [1.04, 6.82, 52.63], [2.21, 8.74, 50.75], [7.43, 10.56, 50.74], [6.02, 8.81, 48.39], [1.08, 6.78, 48.39], [2.25, 8.71, 46.35], [7.48, 10.54, 46.35], [6.17, 8.71, 44.25], [0.94, 6.87, 44.25], [2.25, 8.71, 42.14], [7.48, 10.54, 42.14], [6.17, 8.71, 40.04], [0.94, 6.87, 40.04], [2.25, 8.71, 37.93], [7.48, 10.54, 37.93], [6.17, 8.83, 35.86], [1.05, 6.79, 35.82], [2.26, 8.59, 33.46], [7.45, 10.69, 33.82], [5.77, 9.04, 31.54], [0.67, 6.89, 31.87]], "relaxed_positions_A": [[2.94, 2.51, 7.85], [0.98, 3.83, 8.08], [2.94, 5.24, 8.71], [2.95, 8.78, 8.42], [0.97, 8.96, 8.85], [0.98, 10.55, 9.55], [2.94, 1.13, 9.76], [0.98, 2.5, 9.98], [0.98, 7.91, 10.28], [2.94, 6.41, 10.58], [0.98, 5.17, 11.37], [0.99, 3.42, 11.65], [2.94, 2.94, 11.67], [2.94, 10.93, 11.92], [0.98, 9.54, 12.34], [2.94, 8.01, 12.66], [0.98, 3.0, 13.44], [2.94, 1.49, 13.75], [0.98, 0.09, 14.21], [0.98, 8.11, 14.47], [2.94, 7.63, 14.51], [2.94, 5.91, 14.98], [0.98, 4.45, 15.49], [2.94, 3.09, 15.65], [2.94, 8.59, 16.14], [0.98, 9.94, 16.3], [2.94, 0.41, 16.81], [2.94, 2.13, 17.28], [0.98, 2.61, 17.32], [0.98, 5.59, 17.58], [2.94, 6.99, 18.04], [0.98, 8.5, 18.35], [2.94, 2.49, 19.13], [0.98, 4.0, 19.44], [2.94, 5.41, 19.9], [2.94, 8.38, 20.16], [0.98, 8.87, 20.19], [0.98, 10.59, 20.67], [2.94, 1.05, 21.18], [0.98, 2.41, 21.34], [0.98, 7.91, 21.82], [2.94, 6.55, 21.99], [0.98, 5.09, 22.49], [0.98, 3.37, 22.97], [2.94, 2.88, 23.01], [2.94, 10.9, 23.26], [0.98, 9.5, 23.73], [2.94, 7.99, 24.04], [0.97, 2.99, 24.81], [2.94, 1.44, 25.15], [0.94, 0.0, 25.58], [0.99, 7.29, 25.73], [2.91, 7.49, 25.83], [3.21, 5.74, 26.08], [1.02, 4.83, 26.53], [2.71, 3.09, 27.13], [2.83, 8.54, 27.41], [0.96, 10.16, 27.92], [3.07, 0.47, 27.64], [2.9, 1.99, 28.52], [1.06, 1.77, 29.11], [1.24, 5.76, 28.58], [2.81, 7.22, 29.49], [0.84, 8.51, 29.41], [6.86, 2.51, 7.85], [4.9, 3.83, 8.08], [6.86, 5.24, 8.71], [6.87, 8.78, 8.42], [4.89, 8.96, 8.85], [4.9, 10.55, 9.55], [6.86, 1.13, 9.76], [4.9, 2.5, 9.98], [4.9, 7.91, 10.28], [6.86, 6.41, 10.58], [4.9, 5.17, 11.37], [4.91, 3.42, 11.65], [6.86, 2.94, 11.67], [6.86, 10.93, 11.92], [4.9, 9.54, 12.34], [6.86, 8.01, 12.66], [4.9, 3.0, 13.44], [6.86, 1.49, 13.75], [4.9, 0.09, 14.21], [4.9, 8.11, 14.47], [6.86, 7.63, 14.51], [6.86, 5.91, 14.98], [4.9, 4.45, 15.49], [6.86, 3.09, 15.65], [6.86, 8.59, 16.14], [4.9, 9.94, 16.3], [6.86, 0.41, 16.81], [6.86, 2.13, 17.28], [4.9, 2.61, 17.32], [4.9, 5.59, 17.58], [6.86, 6.99, 18.04], [4.9, 8.5, 18.35], [6.86, 2.49, 19.13], [4.9, 4.0, 19.44], [6.86, 5.41, 19.9], [6.86, 8.38, 20.16], [4.9, 8.87, 20.19], [4.9, 10.59, 20.67], [6.86, 1.05, 21.18], [4.9, 2.41, 21.34], [4.9, 7.91, 21.82], [6.86, 6.55, 21.99], [4.9, 5.09, 22.49], [4.9, 3.37, 22.97], [6.86, 2.88, 23.01], [6.86, 10.9, 23.26], [4.9, 9.5, 23.73], [6.86, 7.99, 24.04], [4.91, 3.0, 24.86], [6.86, 1.47, 25.14], [4.95, 0.08, 25.51], [4.91, 8.08, 25.82], [6.79, 7.55, 25.84], [6.64, 5.91, 26.66], [4.85, 4.33, 27.06], [7.04, 3.09, 27.31], [7.02, 8.7, 27.22], [4.91, 9.81, 27.6], [6.67, 0.46, 28.25], [7.04, 2.1, 28.8], [4.64, 2.52, 28.93], [4.7, 5.53, 29.09], [7.04, 6.87, 29.11], [5.12, 8.34, 29.5], [0.66, 1.57, 52.54], [3.63, 10.5, 52.59], [4.8, 1.43, 50.71], [2.18, 3.25, 50.7], [0.78, 1.49, 48.35], [3.67, 10.46, 48.35], [4.84, 1.4, 46.31], [2.23, 3.23, 46.31], [0.92, 1.4, 44.21], [3.53, 10.56, 44.21], [4.84, 1.4, 42.1], [2.23, 3.23, 42.1], [0.92, 1.4, 40.0], [3.53, 10.56, 40.0], [4.84, 1.4, 37.89], [2.23, 3.23, 37.89], [0.82, 1.53, 35.81], [3.68, 10.59, 35.74], [4.82, 1.3, 33.7], [2.18, 3.2, 33.72], [1.06, 1.29, 31.91], [3.4, 10.66, 31.38], [3.28, 5.24, 52.54], [6.24, 3.17, 52.59], [7.41, 5.09, 50.71], [4.8, 6.92, 50.7], [3.39, 5.16, 48.35], [6.29, 3.13, 48.35], [7.45, 5.06, 46.31], [4.84, 6.89, 46.31], [3.53, 5.06, 44.21], [6.15, 3.23, 44.21], [7.45, 5.06, 42.1], [4.84, 6.89, 42.1], [3.53, 5.06, 40.0], [6.15, 3.23, 40.0], [7.45, 5.06, 37.89], [4.84, 6.89, 37.89], [3.52, 5.09, 35.72], [6.07, 3.17, 35.84], [7.59, 5.06, 33.66], [4.53, 6.75, 33.04], [4.27, 4.15, 30.78], [6.87, 3.43, 31.06], [5.89, 8.9, 52.54], [1.02, 6.84, 52.59], [2.19, 8.76, 50.71], [7.41, 10.58, 50.7], [6.0, 8.82, 48.35], [1.06, 6.8, 48.35], [2.23, 8.73, 46.31], [7.45, 10.56, 46.31], [6.15, 8.73, 44.21], [0.92, 6.89, 44.21], [2.23, 8.73, 42.1], [7.45, 10.56, 42.1], [6.15, 8.73, 40.0], [0.92, 6.89, 40.0], [2.23, 8.73, 37.89], [7.45, 10.56, 37.89], [6.17, 8.83, 35.85], [0.98, 6.85, 35.82], [2.22, 8.6, 33.52], [7.4, 10.7, 33.81], [5.78, 8.96, 31.62], [0.65, 6.93, 31.87]], "largest_force_eV_per_A": 0.014}, "notes_on_the_results": {"warnings": ["Spin–orbit coupling may close or invert PbSe's gap, so its edges may be out by a few tenths of an eV.", "The joined cell has rearranged, moving an atom of Pb in PbSe by 1.4 Å, and another search could end elsewhere.", "The comparison with measurements had no search of the whole zone, and took every spin–orbit shift from r²SCAN, so it doesn't test how the edges of PbSe are found here."]}, "run_times": ["structure search with the learned potential PET-MAD and D3 (194 atoms): 611 s on 16 vCPUs (AMD EPYC).", "r²SCAN+rVV10 potentials and edges of a bulk crystal in our DFT code, 2 runs (2 to 32 atoms): 4 to 9 s each on 16 vCPUs (AMD EPYC).", "HSE06 band edges of a bulk crystal in our DFT code (32 atoms): 17 s on 60 vCPUs (AMD EPYC).", "HSE06 band edges of a bulk crystal in our DFT code (2 atoms): 6 s on 16 vCPUs (AMD EPYC).", "r²SCAN+rVV10 relaxation of a slab in our DFT code, 7 runs (66 to 194 atoms): 87 to 1,824 s each on 16 vCPUs (AMD EPYC, Intel Xeon).", "r²SCAN+rVV10 single point of a slab in our DFT code, 7 runs (66 to 194 atoms): 50 to 1,753 s each on 16 vCPUs (AMD EPYC, Intel Xeon).", "HSE06 band edges of La₂TiO₅, at listed points and over the zone, in our DFT code (32 atoms): 58 s on 16 vCPUs (AMD EPYC).", "HSE06 band edges of PbSe, at listed points and over the zone, in our DFT code (2 atoms): 9 s on 16 vCPUs (Intel Xeon).", "HSE06 band edges of PbSe over the zone, without and with spin–orbit coupling, each started from r²SCAN, in our DFT code (2 atoms): 41 s on 16 vCPUs (Intel Xeon)."]}